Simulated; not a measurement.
{"material": "P6₄22 TaSi₂(10-10) on C2/m In₂Ge₂O₇(010)", "family": "metals on semiconductors and insulators", "design": {"substrate": "In2Ge2O7", "film": "TaSi2", "fit": 1}, "method": "One abrupt interface between two stoichiometric slabs in vacuum, at 0 K, with the film strained to the substrate. Indices are on the axes of each space group's standard setting. Each crystal was relaxed beforehand in r²SCAN+rVV10 in VASP. The learned potential PET-MAD ranked its faces and endings, and with D3 chose the arrangement, and but for magnetic metals and some other magnets set the film's thinning and inner displacements and each slab's far face, which DFT holds as they are. r²SCAN+rVV10 in our DFT code (PAW, 480 eV, dipole correction) relaxed up to 6 Å on each side of the interface, and the same atoms of each slab alone, for up to three pairs of endings. The values are those of the pair with the highest work of separation less the cost of its two cuts, which is the potential's less what the bare slabs gain in DFT. Band edges are those of the unstrained bulk crystals in HSE06, plus any spin–orbit shift from r²SCAN in VASP, lined up by the atoms' potentials in each slab's middle, and followed to the interface along any field there.", "check_against_measurements": {"summary": "The barriers were compared with published measurements on 249 pairs, whatever face was measured and with a pair's two barriers related by its measured gap, and were 0.45 eV off for electrons and 0.53 for holes (root mean square), with the largest misses on wide gaps. Their differences between two substrates under one metal beat predicting none, though for electrons only narrowly without the gaps of over 5 eV, but those between two metals on one substrate didn't: they were 0.44 eV off against 0.38, though 70% of those measured at 0.2 eV or more had the right sign. The works were compared with those of 62 pairs, mostly from liquid drops on ceramics or glass and then raised by 28% (the median by which the solid metals' calculated surface energies exceed their liquids' measured surface tensions), and were 0.76 J/m² too high on average, most of all on nitrides, SiC and diamond, and their differences were worse than predicting none (1.04 against 0.54 J/m²). The dipole is unchecked. Where two metals' barriers were calculated to differ by 0.65 eV or more, the measured difference was typically a third of that, so a ranking of metals is the calculation's, and may not hold in real contacts. The 25 electron barriers that were calculated at 0.6 eV or less, with 1.5 eV or more for holes, were 0.5 eV too low on average. About a fifth of the library was added after this comparison: most of its magnets, ordered alloys and semimetals, every crystal of over 24 atoms, and those with Pr, Nd or a noble gas. Eleven electron barriers with those metals, seven of them Cr's, were then 0.77 eV off, or 0.43 without Cr on BN, which was 2.2 eV too low. Three more were stopped unfinished.", "properties": {"electron barrier": {"bar": "missed, with an error in a change of substrate of 0.63 eV, against a bar of 0.40 and 1.31 for predicting no change", "least_change_taken_as_resolved": "0.65 eV"}, "hole barrier": {"bar": "missed, with an error in a change of substrate of 0.80 eV, against a bar of 0.40 and 1.71 for predicting no change", "least_change_taken_as_resolved": "0.8 eV"}}, "failed": {"a barrier's change between two metals on one substrate": "an error of 0.44 eV, against a bar of 0.40 and 0.38 for predicting no change", "work of separation": "an error in a change of 1.04 J/m², against a bar of 0.45 and 0.54 for predicting no change"}}, "known_limit": "Against measurements of liquid metals on crystals with a gap, this method's works of separation did worse than predicting no change. They are those of ideal, clean faces, and can be many times the measured ones, above all on diamond, SiC and nitrides.", "warnings": ["Nothing tests how far the two crystals would react in time, or whether this interface could be grown. Other faces, endings or oxygen contents can give very different values."], "caution": "Some of these results are doubtful; see the notes after them.", "substrate": {"formula": "In2Ge2O7", "space_group": "C2/m", "lattice_lengths_A": [6.693, 8.808, 4.938], "face": "(010)", "cells_in_the_ending": 1, "outer_planes_before_relaxing": "InO₂, Ge₂O₃ at 1.7 Å", "on_the_relaxed_bare_face": "each element's outermost atom lies at a depth of 0.0 Å for O, 0.2 Å for In and 1.5 Å for Ge", "hse06_gap_eV": 3.88, "r2scan_rvv10_gap_without_spin_orbit_coupling_eV": 2.72, "spin_orbit_coupling_included": true, "bare_ionisation_energy_eV": 8.25, "bare_electron_affinity_eV": 4.38}, "film": {"formula": "TaSi2", "space_group": "P6_422", "lattice_lengths_A": [4.767, 4.767, 6.553], "face": "(10-10)", "cells_in_the_ending": 1, "outer_planes_before_relaxing": "Ta, Si₂ at 0.7 Å, Si at 1.3 Å, Ta₂ at 2.1 Å", "on_the_relaxed_bare_face": "each element's outermost atom lies at a depth of 0.0 Å for Ta and 0.3 Å for Si", "note": "The lattice lengths are the unstrained crystal's, and the bare levels the strained film's.", "bare_work_function_eV": 3.95}, "fit": "3 cells of TaSi₂(10-10) on 3 of In₂Ge₂O₇(010), with [1-210] along [001], in 96.9 Å² and 246 atoms; the film is strained by +4.2% and −0.8% in the plane and −0.3% along its normal", "values": {"electron_barrier_eV": 0.02, "hole_barrier_eV": 3.86, "work_of_separation_J_per_m2": 2.43, "shortest_distance_across_A": 1.8, "interface_dipole_eV": -0.45}, "standard_errors": {"electron_barrier_eV": 0.2, "hole_barrier_eV": 0.2, "interface_dipole_eV": 0.2}, "definitions": {"electron_barrier_eV": "The substrate's conduction edge less the Fermi level.", "hole_barrier_eV": "The Fermi level less the substrate's valence edge.", "work_of_separation_J_per_m2": "The energy to part the interface into two relaxed slabs, with the film still strained.", "shortest_distance_across_A": "The shortest distance between an atom of the substrate and one of the film.", "interface_dipole_eV": "How far joining raises the film's levels against the substrate's, from where a common vacuum level puts them.", "standard_errors": "Rough allowances for tied endings, a field in a slab, charge in r²SCAN's bands or a semimetal's gap on the k-mesh. They aren't statistical, and leave out the method's own error."}, "search": ["the learned potential PET-MAD, with D3's dispersion, relaxed 32 placings of 2 pairs of endings, and has a work of separation of 2.59 J/m² for this one", "In₂Ge₂O₇ ends, before relaxing and in one cell of its face, in InO₂, Ge₂O₃ at 1.7 Å", "TaSi₂ ends, before relaxing and in one cell of its face, in Ta, Si₂ at 0.7 Å, Si at 1.3 Å, Ta₂ at 2.1 Å", "TaSi₂ is chiral, and the search may have laid it in either hand"], "other_endings": ["in the same DFT with TaSi₂ ending in Si₂, Si at 0.7 Å, Ta₂ at 1.4 Å, Si at 2.2 Å, which ranks 0.63 J/m² behind: electron barrier 0.10 eV, hole barrier 3.77 eV, dipole +0.01 eV and work of separation 1.84 J/m², with a bare work function of 4.49 eV for TaSi₂ and Si–O nearest across (its joined cell's furthest atom, of Si, moved 1.20 Å; less sure, for charge in r²SCAN's own bands and a rearranged joined cell)"], "bonding": "shortest distance across 1.80 Å (Si–O, the film's atom first); contacts within 1.17 times their covalent radii and 0.7 Å of both atoms' shortest: Si–O 2.1 per nm² at 1.80 Å, Ta–O 5.2 per nm² at 1.97–2.29 Å, Si–In 4.1 per nm² at 2.46–2.69 Å, Ta–In 1.0 per nm² at 3.20 Å", "structure": {"cell_A": [[4.938, 0.0, 0.0], [0.654, 19.616, 0.0], [0.0, 0.0, 48.0]], "symbols": "In O O Ge Ge O O O O O In In O O Ge Ge O O O O O In In O O Ge Ge O O O O O In In O O Ge Ge O O O O O In In O O Ge Ge O O O O O In In O O Ge Ge O O O O O In In O O Ge Ge O O O O O In In O O Ge Ge O O O O O In In O O Ge Ge O O O O O In In O O Ge Ge O O O O O In In O O Ge Ge O O O O O In In O O Ge Ge O O O O O In In O O Ge Ge O O O O O In In O O Ge Ge O O O O O In In O O Ge Ge O O O O O In Si Si Si Ta Ta Si Si Si Ta Si Si Si Ta Ta Si Si Si Ta Si Si Si Ta Ta Si Si Si Ta Si Si Si Ta Ta Si Si Si Ta Si Si Si Ta Ta Si Si Si Ta Si Si Si Ta Ta Si Si Si Ta Si Si Si Ta Ta Si Si Si Ta Si Si Si Ta Ta Si Si Si Ta Si Si Si Ta Ta Si Si Si Ta", "substrate_atoms": 165, "positions_from_the_learned_potential_A": [[4.22, 3.27, 7.54], [0.71, 1.85, 7.33], [2.79, 4.69, 7.33], [1.89, 5.06, 8.8], [1.62, 1.48, 8.8], [2.47, 0.0, 8.41], [0.51, 4.0, 9.09], [3.0, 2.54, 9.09], [2.84, 5.07, 10.28], [0.67, 1.47, 10.28], [4.22, 3.27, 10.69], [4.94, 0.0, 11.64], [4.9, 4.84, 11.92], [3.55, 1.7, 11.92], [2.55, 1.73, 13.36], [0.96, 4.81, 13.36], [1.76, 3.27, 13.36], [1.22, 0.59, 13.36], [2.29, 5.95, 13.36], [3.52, 1.7, 14.82], [4.93, 4.84, 14.82], [4.94, 0.0, 15.06], [4.22, 3.27, 16.06], [0.71, 1.57, 16.3], [2.8, 4.97, 16.3], [1.83, 5.0, 17.76], [1.68, 1.54, 17.76], [2.47, 0.0, 17.76], [0.5, 3.86, 17.76], [3.01, 2.68, 17.76], [2.8, 4.97, 19.22], [0.71, 1.57, 19.22], [4.22, 3.27, 19.47], [0.0, 0.0, 20.46], [4.93, 4.84, 20.7], [3.52, 1.7, 20.7], [2.55, 1.73, 22.16], [0.96, 4.81, 22.16], [1.76, 3.27, 22.16], [1.22, 0.59, 22.16], [2.29, 5.95, 22.16], [3.46, 1.6, 23.65], [4.9, 4.81, 23.61], [0.7, 19.58, 23.85], [4.11, 3.21, 24.74], [0.4, 1.52, 25.35], [2.82, 4.88, 25.06], [1.52, 5.15, 26.18], [1.63, 1.39, 26.58], [1.03, 6.65, 25.47], [0.25, 3.99, 26.39], [2.85, 2.64, 26.54], [2.06, 5.32, 27.87], [1.24, 1.23, 28.33], [3.73, 3.89, 27.95], [2.8, 9.81, 7.54], [4.22, 8.39, 7.33], [1.37, 11.22, 7.33], [0.46, 11.6, 8.8], [5.13, 8.02, 8.8], [1.04, 6.54, 8.41], [4.02, 10.54, 9.09], [1.57, 9.08, 9.09], [1.42, 11.6, 10.28], [4.18, 8.01, 10.28], [2.8, 9.81, 10.69], [3.51, 6.54, 11.64], [3.47, 11.38, 11.92], [2.12, 8.24, 11.92], [1.12, 8.27, 13.36], [4.47, 11.34, 13.36], [0.33, 9.81, 13.36], [4.73, 7.13, 13.36], [0.87, 12.49, 13.36], [2.09, 8.24, 14.82], [3.5, 11.38, 14.82], [3.51, 6.54, 15.06], [2.8, 9.81, 16.06], [4.22, 8.11, 16.3], [1.38, 11.5, 16.3], [0.4, 11.54, 17.76], [5.19, 8.07, 17.76], [1.04, 6.54, 17.76], [4.01, 10.4, 17.76], [1.58, 9.22, 17.76], [1.38, 11.5, 19.22], [4.22, 8.11, 19.22], [2.8, 9.81, 19.47], [3.51, 6.54, 20.46], [3.5, 11.38, 20.7], [2.09, 8.24, 20.7], [1.12, 8.27, 22.16], [4.47, 11.34, 22.16], [0.33, 9.81, 22.16], [4.73, 7.13, 22.16], [0.87, 12.49, 22.16], [2.13, 8.31, 23.58], [3.49, 11.41, 23.65], [3.5, 6.57, 23.86], [2.67, 9.87, 24.86], [3.84, 8.09, 25.39], [1.24, 11.6, 25.09], [5.19, 11.67, 26.52], [5.2, 7.88, 26.45], [4.52, 13.18, 27.08], [3.84, 10.56, 26.55], [1.38, 9.22, 26.57], [1.43, 11.61, 27.88], [4.83, 7.05, 27.96], [2.69, 9.77, 28.21], [1.37, 16.35, 7.54], [2.8, 14.93, 7.33], [4.88, 17.76, 7.33], [3.97, 18.14, 8.8], [3.71, 14.56, 8.8], [4.55, 13.08, 8.41], [2.59, 17.08, 9.09], [5.08, 15.62, 9.09], [4.93, 18.14, 10.28], [2.75, 14.55, 10.28], [1.37, 16.35, 10.69], [2.08, 13.08, 11.64], [2.04, 17.92, 11.92], [0.7, 14.78, 11.92], [4.63, 14.81, 13.36], [3.05, 17.88, 13.36], [3.84, 16.35, 13.36], [3.3, 13.67, 13.36], [4.38, 19.02, 13.36], [0.66, 14.77, 14.82], [2.08, 17.92, 14.82], [2.08, 13.08, 15.06], [1.37, 16.35, 16.06], [2.79, 14.65, 16.3], [4.89, 18.04, 16.3], [3.91, 18.08, 17.76], [3.76, 14.61, 17.76], [4.55, 13.08, 17.76], [2.58, 16.94, 17.76], [5.09, 15.76, 17.76], [4.89, 18.04, 19.22], [2.79, 14.65, 19.22], [1.37, 16.35, 19.47], [2.08, 13.08, 20.46], [2.08, 17.92, 20.7], [0.66, 14.77, 20.7], [4.63, 14.81, 22.16], [3.05, 17.88, 22.16], [3.84, 16.35, 22.16], [3.3, 13.67, 22.16], [4.38, 19.02, 22.16], [0.66, 14.76, 23.67], [2.1, 17.88, 23.65], [2.09, 13.11, 23.84], [1.42, 16.31, 24.9], [2.79, 14.6, 25.3], [4.97, 17.97, 25.07], [3.95, 18.24, 26.44], [3.76, 14.75, 26.77], [2.85, 19.49, 25.97], [2.8, 16.89, 26.61], [5.2, 15.8, 26.75], [4.88, 18.93, 27.75], [2.7, 14.77, 28.27], [1.54, 16.61, 28.32], [4.18, 3.95, 40.67], [1.96, 1.34, 40.67], [1.15, 18.99, 40.37], [1.83, 3.74, 39.59], [4.31, 1.54, 39.6], [3.62, 18.99, 38.99], [1.85, 1.59, 38.15], [4.29, 3.7, 38.15], [1.14, 18.99, 37.58], [1.95, 3.76, 36.9], [4.19, 1.53, 36.9], [3.62, 18.99, 36.3], [4.35, 3.75, 35.52], [1.79, 1.54, 35.53], [1.13, 18.99, 34.83], [4.31, 1.54, 34.14], [1.83, 3.74, 34.14], [3.57, 19.01, 33.5], [4.44, 3.72, 32.88], [1.7, 1.56, 32.83], [1.07, 18.99, 32.26], [1.91, 3.75, 31.45], [4.22, 1.52, 31.44], [3.43, 19.04, 30.66], [1.63, 1.6, 30.01], [4.47, 3.86, 30.29], [0.88, 19.09, 29.49], [4.61, 17.02, 40.67], [2.4, 14.41, 40.67], [0.93, 12.45, 40.37], [2.26, 16.82, 39.59], [4.75, 14.61, 39.6], [3.4, 12.45, 38.99], [2.29, 14.66, 38.15], [4.72, 16.78, 38.15], [0.93, 12.45, 37.58], [2.38, 16.83, 36.9], [4.63, 14.61, 36.9], [3.4, 12.45, 36.3], [4.78, 16.82, 35.52], [2.23, 14.62, 35.53], [0.93, 12.46, 34.84], [4.78, 14.63, 34.12], [2.23, 16.82, 34.12], [3.41, 12.46, 33.52], [4.81, 16.81, 32.85], [2.2, 14.65, 32.82], [0.96, 12.48, 32.33], [2.21, 16.82, 31.4], [4.76, 14.61, 31.41], [3.49, 12.41, 30.7], [2.42, 14.5, 30.0], [4.64, 16.88, 30.26], [1.0, 12.32, 29.65], [4.4, 10.49, 40.67], [2.18, 7.87, 40.67], [0.71, 5.91, 40.37], [2.05, 10.28, 39.59], [4.53, 8.08, 39.6], [3.18, 5.91, 38.99], [2.07, 8.12, 38.15], [4.5, 10.24, 38.15], [0.71, 5.91, 37.58], [2.17, 10.3, 36.9], [4.41, 8.07, 36.9], [3.18, 5.91, 36.3], [4.56, 10.29, 35.52], [2.01, 8.08, 35.53], [0.72, 5.91, 34.83], [4.56, 8.09, 34.15], [2.03, 10.29, 34.15], [3.2, 5.91, 33.51], [4.63, 10.27, 32.86], [1.95, 8.09, 32.86], [0.76, 5.92, 32.26], [2.06, 10.32, 31.46], [4.52, 8.06, 31.52], [3.21, 5.94, 30.72], [2.03, 8.08, 30.17], [4.57, 10.2, 30.14], [0.76, 6.05, 29.44]], "relaxed_positions_A": [[4.22, 3.27, 7.54], [0.71, 1.85, 7.33], [2.79, 4.69, 7.33], [1.89, 5.06, 8.8], [1.62, 1.48, 8.8], [2.47, 0.0, 8.41], [0.51, 4.0, 9.09], [3.0, 2.54, 9.09], [2.84, 5.07, 10.28], [0.67, 1.47, 10.28], [4.22, 3.27, 10.69], [4.94, 0.0, 11.64], [4.9, 4.84, 11.92], [3.55, 1.7, 11.92], [2.55, 1.73, 13.36], [0.96, 4.81, 13.36], [1.76, 3.27, 13.36], [1.22, 0.59, 13.36], [2.29, 5.95, 13.36], [3.52, 1.7, 14.82], [4.93, 4.84, 14.82], [4.94, 0.0, 15.06], [4.22, 3.27, 16.06], [0.71, 1.57, 16.3], [2.8, 4.97, 16.3], [1.83, 5.0, 17.76], [1.68, 1.54, 17.76], [2.47, 0.0, 17.76], [0.5, 3.86, 17.76], [3.01, 2.68, 17.76], [2.8, 4.97, 19.22], [0.71, 1.57, 19.22], [4.22, 3.27, 19.47], [0.0, 0.0, 20.46], [4.93, 4.84, 20.7], [3.52, 1.7, 20.7], [2.55, 1.73, 22.16], [0.96, 4.81, 22.16], [1.76, 3.27, 22.16], [1.22, 0.59, 22.16], [2.29, 5.95, 22.16], [3.48, 1.62, 23.62], [4.88, 4.8, 23.58], [0.7, 19.57, 23.88], [4.08, 3.21, 24.77], [0.39, 1.52, 25.35], [2.75, 4.85, 24.99], [1.51, 5.15, 26.17], [1.62, 1.38, 26.59], [1.08, 6.67, 25.43], [0.19, 4.05, 26.38], [2.8, 2.66, 26.55], [2.09, 5.32, 27.84], [1.21, 1.18, 28.33], [3.72, 3.87, 28.0], [2.8, 9.81, 7.54], [4.22, 8.39, 7.33], [1.37, 11.22, 7.33], [0.46, 11.6, 8.8], [5.13, 8.02, 8.8], [1.04, 6.54, 8.41], [4.02, 10.54, 9.09], [1.57, 9.08, 9.09], [1.42, 11.6, 10.28], [4.18, 8.01, 10.28], [2.8, 9.81, 10.69], [3.51, 6.54, 11.64], [3.47, 11.38, 11.92], [2.12, 8.24, 11.92], [1.12, 8.27, 13.36], [4.47, 11.34, 13.36], [0.33, 9.81, 13.36], [4.73, 7.13, 13.36], [0.87, 12.49, 13.36], [2.09, 8.24, 14.82], [3.5, 11.38, 14.82], [3.51, 6.54, 15.06], [2.8, 9.81, 16.06], [4.22, 8.11, 16.3], [1.38, 11.5, 16.3], [0.4, 11.54, 17.76], [5.19, 8.07, 17.76], [1.04, 6.54, 17.76], [4.01, 10.4, 17.76], [1.58, 9.22, 17.76], [1.38, 11.5, 19.22], [4.22, 8.11, 19.22], [2.8, 9.81, 19.47], [3.51, 6.54, 20.46], [3.5, 11.38, 20.7], [2.09, 8.24, 20.7], [1.12, 8.27, 22.16], [4.47, 11.34, 22.16], [0.33, 9.81, 22.16], [4.73, 7.13, 22.16], [0.87, 12.49, 22.16], [2.17, 8.33, 23.54], [3.47, 11.4, 23.62], [3.49, 6.56, 23.88], [2.68, 9.86, 24.86], [3.87, 8.08, 25.36], [1.23, 11.61, 25.06], [5.24, 11.63, 26.53], [5.23, 7.88, 26.43], [4.57, 13.14, 27.17], [3.86, 10.56, 26.5], [1.39, 9.24, 26.54], [1.52, 11.61, 27.85], [4.85, 6.99, 27.89], [2.75, 9.76, 28.24], [1.37, 16.35, 7.54], [2.8, 14.93, 7.33], [4.88, 17.76, 7.33], [3.97, 18.14, 8.8], [3.71, 14.56, 8.8], [4.55, 13.08, 8.41], [2.59, 17.08, 9.09], [5.08, 15.62, 9.09], [4.93, 18.14, 10.28], [2.75, 14.55, 10.28], [1.37, 16.35, 10.69], [2.08, 13.08, 11.64], [2.04, 17.92, 11.92], [0.7, 14.78, 11.92], [4.63, 14.81, 13.36], [3.05, 17.88, 13.36], [3.84, 16.35, 13.36], [3.3, 13.67, 13.36], [4.38, 19.02, 13.36], [0.66, 14.77, 14.82], [2.08, 17.92, 14.82], [2.08, 13.08, 15.06], [1.37, 16.35, 16.06], [2.79, 14.65, 16.3], [4.89, 18.04, 16.3], [3.91, 18.08, 17.76], [3.76, 14.61, 17.76], [4.55, 13.08, 17.76], [2.58, 16.94, 17.76], [5.09, 15.76, 17.76], [4.89, 18.04, 19.22], [2.79, 14.65, 19.22], [1.37, 16.35, 19.47], [2.08, 13.08, 20.46], [2.08, 17.92, 20.7], [0.66, 14.77, 20.7], [4.63, 14.81, 22.16], [3.05, 17.88, 22.16], [3.84, 16.35, 22.16], [3.3, 13.67, 22.16], [4.38, 19.02, 22.16], [0.68, 14.78, 23.65], [2.08, 17.86, 23.62], [2.1, 13.11, 23.86], [1.41, 16.31, 24.94], [2.79, 14.56, 25.34], [4.93, 17.95, 25.05], [3.93, 18.24, 26.45], [3.76, 14.66, 26.82], [2.91, 19.54, 25.9], [2.73, 16.94, 26.61], [5.14, 15.78, 26.73], [4.91, 18.93, 27.72], [2.64, 14.73, 28.26], [1.48, 16.6, 28.33], [4.19, 3.96, 40.72], [1.97, 1.35, 40.72], [1.16, 19.0, 40.42], [1.84, 3.76, 39.64], [4.32, 1.55, 39.65], [3.63, 19.0, 39.04], [1.86, 1.6, 38.2], [4.29, 3.71, 38.2], [1.15, 19.0, 37.63], [1.96, 3.77, 36.95], [4.2, 1.54, 36.95], [3.62, 19.0, 36.35], [4.36, 3.76, 35.57], [1.8, 1.55, 35.58], [1.14, 19.0, 34.87], [4.33, 1.55, 34.16], [1.83, 3.74, 34.15], [3.59, 19.02, 33.53], [4.46, 3.74, 32.9], [1.67, 1.56, 32.85], [1.08, 18.99, 32.29], [1.96, 3.75, 31.47], [4.21, 1.55, 31.47], [3.41, 19.06, 30.68], [1.58, 1.62, 30.03], [4.57, 3.89, 30.31], [0.87, 19.1, 29.5], [4.62, 17.04, 40.72], [2.41, 14.42, 40.72], [0.94, 12.46, 40.42], [2.27, 16.83, 39.64], [4.76, 14.62, 39.65], [3.41, 12.46, 39.04], [2.3, 14.67, 38.2], [4.73, 16.79, 38.2], [0.94, 12.46, 37.63], [2.39, 16.85, 36.95], [4.64, 14.62, 36.95], [3.41, 12.46, 36.35], [4.79, 16.84, 35.57], [2.24, 14.63, 35.58], [0.94, 12.46, 34.88], [4.79, 14.64, 34.13], [2.26, 16.82, 34.14], [3.41, 12.47, 33.55], [4.83, 16.83, 32.87], [2.19, 14.65, 32.85], [0.95, 12.49, 32.34], [2.21, 16.83, 31.44], [4.79, 14.63, 31.4], [3.5, 12.42, 30.71], [2.44, 14.51, 30.04], [4.65, 16.92, 30.27], [1.01, 12.32, 29.61], [4.41, 10.5, 40.72], [2.19, 7.89, 40.72], [0.72, 5.92, 40.42], [2.06, 10.29, 39.64], [4.54, 8.09, 39.65], [3.19, 5.92, 39.04], [2.08, 8.14, 38.2], [4.51, 10.25, 38.2], [0.72, 5.92, 37.63], [2.17, 10.31, 36.95], [4.42, 8.08, 36.95], [3.19, 5.92, 36.35], [4.57, 10.3, 35.57], [2.02, 8.09, 35.58], [0.73, 5.92, 34.87], [4.57, 8.1, 34.17], [2.04, 10.3, 34.17], [3.21, 5.92, 33.55], [4.66, 10.3, 32.88], [1.98, 8.09, 32.87], [0.77, 5.91, 32.3], [2.06, 10.33, 31.5], [4.56, 8.08, 31.53], [3.22, 5.97, 30.71], [1.98, 8.12, 30.17], [4.61, 10.21, 30.13], [0.79, 6.06, 29.42]], "largest_force_eV_per_A": 0.041}, "notes_on_the_results": {"warnings": ["The Fermi level has reached r²SCAN's own conduction band, whose carriers hold it back, so the barriers are less sure. The edges are read just behind the relaxed atoms.", "The joined cell has rearranged, moving an atom of O in In₂Ge₂O₇ by 1.3 Å, and another search could end elsewhere."]}, "run_times": ["structure search with the learned potential PET-MAD and D3 (246 atoms): 842 s on 16 vCPUs (AMD EPYC).", "r²SCAN+rVV10 potentials and edges of a bulk crystal in our DFT code (11 atoms): 6 s on 16 vCPUs (AMD EPYC).", "HSE06 band edges of a bulk crystal in our DFT code (11 atoms): 14 s on 16 vCPUs (Intel Xeon).", "r²SCAN+rVV10 relaxation of a slab in our DFT code, 5 runs (81 to 246 atoms): 139 to 3,328 s each on 16 vCPUs (Intel Xeon).", "r²SCAN+rVV10 single point of a slab in our DFT code, 2 runs (246 atoms): 259 to 346 s each on 60 vCPUs (Intel Xeon).", "r²SCAN+rVV10 single point of a slab in our DFT code, 3 runs (81 to 165 atoms): 110 to 399 s each on 16 vCPUs (Intel Xeon)."]}